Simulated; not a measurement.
{"subject": "Segregation of Cl to the Σ9 (114)[1-10] symmetric tilt boundary of Ir (fcc)", "series": ["Guests at the Σ9 (114)[1-10] symmetric tilt boundary of Ir (fcc), in which the guest changes", "Cl at the grain boundaries of Ir (fcc), in which the boundary changes", "Cl at the Σ9 (114)[1-10] symmetric tilt boundary of fcc metals, in which the host changes"], "method": "Plane-wave PAW r²SCAN, at a cutoff of 570 eV, with no spin–orbit coupling, zero-point energy or entropy. The periodic cell has 200 sites and one guest for every 1.25 nm² of the boundary, 10.9 Å from its images. Its size is fixed, and its second boundary, whose atoms are held, is 11.6 Å away. The learned potential PET-MAD proposed forms at the boundary from 80 starts. r²SCAN relaxed 8 of those forms, mostly the likeliest to be lowest. The perfect crystal, in a cell of 108 sites, was searched likewise. The starts had the guest both on sites and in holes, and an atom that it replaces goes to the perfect crystal. A guest beside a vacancy wasn't tried, and a large one may lie lower there. Relaxations ran to 0.015 eV/Å, looser than the program's default, on 4 k-points with a Gaussian smearing of 0.25 eV. Each energy is a single point on 21 k-points, at a smearing of 0.15 eV, with a search for lower electronic states, extrapolated to no smearing. In those the program solves a few k-points and interpolates to the rest, which isn't its default, and the search's trials take a coarser mesh. The other cells' meshes are about as dense. The other methods are such single points on r²SCAN's lowest structures, scaled to their own volume of Ir: PBEsol (390 eV, lengths × 0.9959) and RPBE (390 eV, lengths × 1.011). Neighbours are an element's atoms up to 1.25 times as far as its nearest. A segregation energy is a form's energy less that of the guest's lowest form in the perfect crystal, so a negative one means that the boundary binds it. Whether the guest would dissolve or precipitate isn't tested.", "known_errors": "In our tests on 14 cases in metals, twice the area moved the lowest segregation energy by 0.04 eV on average (6% of the mean size, and at most 0.20 eV), and the change in the work of separation by 0.05 eV on average (5% of the mean size, and at most 0.39 eV). Harder searches on other potentials found a form over 0.05 eV lower, in the bulk or at the boundary, in none of 40 random cases, and on the faces in 1 of 40.", "lab_check": "This sort missed its lab check, of segregation energies in metals. Differences between guests' enthalpies in one metal were off by 0.43 eV, or 139% of their measured size. The median of three of our higher-energy boundaries stood for a polycrystal. Ours is the lowest site's energy at 0 K, while a measurement is made hot, and averages over many sites.", "clean_boundary": {"method": "r²SCAN", "crystal": "fcc", "sigma": 9, "disorientation_deg": 38.94, "energy_J_m2": 1.63, "excess_volume_A": 0.31, "work_of_separation_J_m2": 4.76, "roomiest_hole_radius_A": 2.07, "roomiest_hole_radius_in_the_bulk_A": 1.92, "repeat_in_coincidence_cells": 1, "found_by": "A search of 18,417 trials on interatomic potentials, ranked by the learned PET-MAD, varied the grains' slide, the boundary's number of atoms and its repeat, at the crystal's composition. r²SCAN relaxed the lowest candidates, and this is the lowest of those that ended soundly, or the simplest that ties with it. Another form lies within 3% of its energy."}, "in_the_perfect_crystal": [{"form": "in place of Ir", "r²SCAN": {"site_without_the_guest": {"neighbours": "12 Ir at a mean 2.72 Å", "Voronoi_volume_A3": 14.2}, "guest_off_that_site_A": 0.6, "guest_to_neighbours_A": {"Ir": [2.34, 2.34, 2.34, 2.84, 2.84, 2.84, 2.84, 2.84, 2.84]}, "guest_Voronoi_volume_A3": 14.7, "largest_move_of_the_host_A": 0.09, "guest_Bader_charge_e": -0.31}}], "at_the_boundary": [{"form": "in place of Ir, 1.5 Å from the plane (the roomiest site)", "such_places_per_nm2": 3.19, "r²SCAN": {"site_without_the_guest": {"neighbours": "11 Ir at a mean 2.76 Å", "Voronoi_volume_A3": 15.8}, "guest_off_that_site_A": 0.78, "guest_to_neighbours_A": {"Ir": [2.38, 2.42, 2.49, 2.96]}, "guest_Voronoi_volume_A3": 17.1, "largest_move_of_the_host_A": 0.48, "guest_Bader_charge_e": -0.33, "segregation_energy_eV": -2.15}}, {"form": "in place of Ir, 1.1 Å from the plane", "such_places_per_nm2": 3.19, "r²SCAN": {"site_without_the_guest": {"neighbours": "12 Ir at a mean 2.79 Å", "Voronoi_volume_A3": 15.4}, "guest_off_that_site_A": 0.84, "guest_to_neighbours_A": {"Ir": [2.32, 2.35, 2.35]}, "guest_Voronoi_volume_A3": 16.8, "largest_move_of_the_host_A": 0.17, "guest_Bader_charge_e": -0.34, "segregation_energy_eV": -1.83}}, {"form": "in place of Ir, 0.2 Å from the plane", "such_places_per_nm2": 3.19, "r²SCAN": {"site_without_the_guest": {"neighbours": "11 Ir at a mean 2.76 Å", "Voronoi_volume_A3": 15.6}, "guest_off_that_site_A": 0.83, "guest_to_neighbours_A": {"Ir": [2.37, 2.42, 2.42, 2.92, 2.93, 2.93, 2.93]}, "guest_Voronoi_volume_A3": 17.1, "largest_move_of_the_host_A": 0.26, "guest_Bader_charge_e": -0.33, "segregation_energy_eV": -1.82}}, {"form": "in place of Ir, 1.2 Å from the plane", "such_places_per_nm2": 3.19, "r²SCAN": {"site_without_the_guest": {"neighbours": "11 Ir at a mean 2.68 Å", "Voronoi_volume_A3": 14.3}, "guest_off_that_site_A": 0.86, "guest_to_neighbours_A": {"Ir": [2.27, 2.27, 2.27]}, "guest_Voronoi_volume_A3": 15.8, "largest_move_of_the_host_A": 0.15, "guest_Bader_charge_e": -0.35, "segregation_energy_eV": -1.79}}, {"form": "in place of Ir, 2.5 Å from the plane", "such_places_per_nm2": 3.19, "r²SCAN": {"site_without_the_guest": {"neighbours": "11 Ir at a mean 2.71 Å", "Voronoi_volume_A3": 14.7}, "guest_off_that_site_A": 0.9, "guest_to_neighbours_A": {"Ir": [2.31, 2.41, 2.41, 2.73]}, "guest_Voronoi_volume_A3": 16.4, "largest_move_of_the_host_A": 0.5, "guest_Bader_charge_e": -0.36, "segregation_energy_eV": -1.79}}, {"form": "in place of Ir, 1.2 Å from the plane", "such_places_per_nm2": 3.19, "r²SCAN": {"site_without_the_guest": {"neighbours": "11 Ir at a mean 2.73 Å", "Voronoi_volume_A3": 15.2}, "guest_off_that_site_A": 0.65, "guest_to_neighbours_A": {"Ir": [2.37, 2.37, 2.38, 2.85, 2.85, 2.86]}, "guest_Voronoi_volume_A3": 16.5, "largest_move_of_the_host_A": 0.17, "guest_Bader_charge_e": -0.35, "segregation_energy_eV": -1.49}}, {"form": "in place of Ir, 4.3 Å from the plane (the tightest site)", "such_places_per_nm2": 3.19, "r²SCAN": {"site_without_the_guest": {"neighbours": "12 Ir at a mean 2.71 Å", "Voronoi_volume_A3": 14.1}, "guest_off_that_site_A": 0.71, "guest_to_neighbours_A": {"Ir": [2.26, 2.3, 2.3]}, "guest_Voronoi_volume_A3": 15.0, "largest_move_of_the_host_A": 0.24, "guest_Bader_charge_e": -0.33, "segregation_energy_eV": -0.45}}], "lowest_form": {"segregation_energy_eV": {"r²SCAN": -2.15, "PBEsol": -2.08, "RPBE": -2.0}, "agreement": "The methods agree on the sign. In r²SCAN, PBEsol and RPBE the boundary binds the guest. They span 0.15 eV, or 7% of the largest."}, "cohesion": {"method": "The cell is parted at the weakest cut that was found for the clean boundary (others may be as weak) by 13 Å of vacuum, with a dipole correction, and relaxed. The change in the work of separation is the guest's energy on the faces less that in its lowest form at the boundary (Rice and Wang's measure), so a positive one strengthens it and a negative one embrittles it. This is ideal brittle parting, with no plasticity, and it matters only as far as the guest gathers there. r²SCAN relaxed 5 of the potential's forms on the faces.", "lab_check": "This sort passed its lab check, of the sign of a guest's effect on cohesion in metals. Most of those measurements are loose, and the size of the change is unchecked.", "doubts": ["Some of these results are doubtful; see the notes after them."], "with_the_guest_in_its_lowest_form_on_or_just_under_either_face": {"form": "added, 2.0 Å beyond the outermost plane of a face", "r²SCAN": {"guest_to_neighbours_A": {"Ir": [2.4, 2.4]}, "largest_move_of_the_host_A": 0.06, "guest_Bader_charge_e": -0.4, "change_in_work_function_eV": 0.11, "segregation_energy_eV": -6.85}, "change_in_work_of_separation_eV_per_guest": {"r²SCAN": -4.7, "PBEsol": -4.47, "RPBE": -4.55}, "at_this_coverage": {"r²SCAN": {"J_m2": -0.6, "percent_of_the_clean_work": -12.6}}, "agreement": "The methods agree on the sign. In r²SCAN, PBEsol and RPBE it lowers the work of separation of the boundary. They span 0.23 eV, or 5% of the largest."}, "with_the_guest_left_where_that_cut_finds_it": {"form": "2.0 Å beyond the outermost plane of a face, with one Ir site left empty on the other face", "r²SCAN": {"site_without_the_guest": {"neighbours": "10 Ir at a mean 2.75 Å"}, "guest_to_neighbours_A": {"Ir": [2.4, 2.4]}, "largest_move_of_the_host_A": 0.09, "guest_Bader_charge_e": -0.4, "change_in_work_function_eV": 0.11, "segregation_energy_eV": -4.95}, "change_in_work_of_separation_eV_per_guest": {"r²SCAN": -2.79, "PBEsol": -2.36, "RPBE": -2.83}, "at_this_coverage": {"r²SCAN": {"J_m2": -0.36, "percent_of_the_clean_work": -7.5}}, "agreement": "The methods agree on the sign. In r²SCAN, PBEsol and RPBE it lowers the work of this parting, which isn't the easiest. They span 0.47 eV, or 17% of the largest."}, "notes_on_the_results": {"doubts": ["The parted cell's thin grains or its second boundary changed as it relaxed. "]}}, "structure": {"about": "The lowest form at the boundary, relaxed in r²SCAN, in Å, from the guest outwards. The boundary is normal to z.", "cell": [[10.875, 0.0, 0.0], [5.438, 11.535, 0.0], [0.0, 0.0, 23.283]], "atoms": "Cl 0.00 0.00 0.00; Ir -0.31 2.36 -0.10; Ir -0.29 -0.63 2.32; Ir 2.38 -0.23 -0.67; Ir 1.06 -2.61 0.90; Ir 1.06 1.86 2.10; Ir 1.07 1.65 -2.27; Ir -1.73 -2.38 0.75; Ir -3.06 -0.30 -0.65; Ir -1.68 1.77 2.07; Ir -1.71 1.61 -2.24; Ir 1.03 -0.92 -2.96; Ir -0.33 -2.85 -1.56; Ir 2.40 -0.60 2.30; Ir 2.41 2.39 -0.09; Ir -1.67 -0.92 -2.94; Ir -3.03 -0.59 2.26; Ir -3.03 2.35 -0.09; Ir 2.35 -2.83 -1.56; Ir 3.75 -2.23 0.68; Ir -3.02 -2.84 -1.58; Ir -0.32 1.46 4.26; Ir -0.32 1.00 -4.47; Ir 1.04 4.23 -1.47; Ir 3.76 1.71 2.05; Ir 3.77 1.59 -2.21; Ir 1.04 -2.89 3.51; Ir 1.05 4.50 1.09; Ir -1.67 4.21 -1.47; Ir -1.69 -2.87 3.42; Ir 3.74 -0.93 -2.96; Ir -1.68 4.49 1.08; Ir -4.42 -2.22 0.68; Ir 1.04 -4.88 -0.35; Ir -0.32 -1.07 4.93; Ir -0.32 3.53 -3.65; Ir 2.41 1.46 4.26; Ir -1.70 -4.81 -0.32; Ir -0.32 3.95 3.25; Ir 5.08 -0.28 -0.65; Ir -4.39 1.72 2.05; Ir -4.40 1.56 -2.20; Ir 2.40 1.01 -4.49; Ir -0.31 -4.81 2.03; Ir 1.03 -3.44 -3.89; Ir -4.40 -0.94 -2.96; Ir -0.32 -1.52 -5.20; Ir -3.04 1.46 4.26; Ir -1.68 -3.45 -3.88; Ir -3.04 1.00 -4.49; Ir 2.40 -1.07 4.94; Ir 2.40 3.54 -3.66; Ir 5.11 -0.59 2.29; Ir 5.12 2.37 -0.09; Ir 2.41 3.95 3.25; Ir 2.40 -4.86 2.06; Ir 3.77 -2.85 3.37; Ir 3.76 4.21 -1.47; Ir -3.04 -1.07 4.93; Ir -3.04 3.54 -3.65; Ir -3.04 3.94 3.25; Ir 2.40 -1.52 -5.22; Ir 3.77 4.50 1.09; Ir -0.32 -5.39 -2.63; Ir -3.04 -4.91 2.09; Ir -4.40 -2.84 3.36; Ir -3.04 -1.52 -5.22; Ir 3.75 -3.45 -3.89; Ir 2.40 -5.38 -2.63; Ir -4.41 -4.78 -0.30; Ir 1.04 3.40 5.50; Ir 1.04 0.80 6.44; Ir -5.77 -2.85 -1.59; Ir -1.68 3.40 5.50; Ir 1.04 2.91 -5.93; Ir -1.68 0.80 6.44; Ir -3.04 -5.37 -2.63; Ir 1.04 0.35 -6.72; Ir -0.32 -3.63 5.75; Ir -1.68 2.91 -5.93; Ir -4.40 -3.45 -3.89; Ir 5.12 1.47 4.26; Ir 5.12 1.00 -4.48; Ir -1.68 0.35 -6.71; Ir 1.04 -5.55 4.41; Ir 5.11 3.53 -3.65; Ir 2.40 -3.63 5.75; Ir 5.12 3.93 3.24; Ir -1.67 -5.54 4.40; Ir -0.32 -4.12 -6.14; Ir 1.04 5.48 -4.91; Ir -3.04 -3.63 5.73; Ir 1.04 -1.73 7.18; Ir 3.76 3.40 5.50; Ir 3.77 0.80 6.44; Ir -1.68 5.48 -4.91; Ir -1.68 -1.73 7.18; Ir 3.76 2.91 -5.93; Ir -5.76 -1.07 4.93; Ir 3.76 0.35 -6.72; Ir 1.04 -2.20 -7.38; Ir 2.39 -4.13 -6.14; Ir -4.40 0.80 6.44; Ir -5.76 -4.90 2.09; Ir 6.48 4.19 -1.48; Ir -1.68 -2.20 -7.38; Ir -5.76 -1.52 -5.21; Ir 6.48 4.47 1.09; Ir -3.03 -4.13 -6.14; Ir -4.40 0.35 -6.72; Ir -0.32 2.73 7.76; Ir 3.75 5.47 -4.91; Ir 3.76 -1.73 7.17; Ir -5.76 -5.38 -2.63; Ir -4.40 -5.54 4.41; Ir 3.75 -2.20 -7.37; Ir 2.40 2.73 7.76; Ir -7.11 -4.78 -0.30; Ir -4.40 -1.73 7.17; Ir -0.32 2.14 -8.32; Ir -0.32 5.33 6.73; Ir -0.32 0.20 8.68; Ir -0.32 4.83 -7.23; Ir -3.04 2.73 7.76; Ir -4.39 -2.20 -7.37; Ir -5.76 -3.63 5.73; Ir 2.40 2.14 -8.32; Ir 2.40 5.33 6.73; Ir 2.40 0.20 8.68; Ir 2.40 4.82 -7.23; Ir -3.04 2.14 -8.32; Ir 1.04 -4.26 8.01; Ir 6.48 3.40 5.50; Ir -3.04 0.20 8.68; Ir -3.04 4.82 -7.23; Ir -1.68 -4.26 8.01; Ir 6.48 2.91 -5.93; Ir -5.76 -4.13 -6.14; Ir 1.04 -0.13 -9.32; Ir -1.68 -0.13 -9.32; Ir 1.04 -4.66 -8.40; Ir 5.12 2.74 7.76; Ir -0.32 -2.32 9.45; Ir -1.68 -4.66 -8.40; Ir 6.48 5.47 -4.91; Ir -0.32 -2.44 -9.59; Ir 5.12 2.14 -8.32; Ir 5.12 5.33 6.74; Ir 2.40 -2.32 9.45; Ir -7.12 -5.54 4.40; Ir 3.76 -0.13 -9.32; Ir -4.40 -4.26 8.00; Ir 5.12 4.83 -7.22; Ir 5.12 0.20 8.69; Ir 2.40 -2.44 -9.59; Ir -3.04 -2.32 9.45; Ir 1.04 4.66 9.02; Ir -1.68 4.66 9.02; Ir -4.40 -0.13 -9.32; Ir 1.04 2.13 10.06; Ir -3.04 -2.44 -9.59; Ir -1.68 2.13 10.06; Ir 1.04 4.21 -9.53; Ir -1.68 4.21 -9.53; Ir -4.40 -4.66 -8.40; Ir 3.76 4.66 9.02; Ir 3.76 2.13 10.06; Ir 1.04 -0.46 10.98; Ir -0.32 1.46 -10.98; Ir 3.76 4.21 -9.53; Ir -1.68 -0.46 10.98; Ir -4.40 2.13 10.06; Ir -5.76 -2.32 9.44; Ir -0.32 -4.94 10.18; Ir 2.40 1.46 -10.98; Ir -5.76 -2.44 -9.59; Ir -3.04 1.46 -10.98; Ir -7.11 -4.26 8.01; Ir 2.40 -4.94 10.18; Ir 3.76 -0.46 10.98; Ir 7.84 5.33 6.74; Ir -3.04 -4.95 10.18; Ir -0.32 -5.20 -10.56; Ir -4.40 -0.46 10.98; Ir -7.12 -4.66 -8.40; Ir 2.40 -5.20 -10.56; Ir 1.04 -3.09 11.56; Ir 6.48 4.66 9.03; Ir -0.32 4.04 11.38; Ir -1.68 -3.09 11.56; Ir -3.04 -5.20 -10.56; Ir 5.12 1.46 -10.98; Ir 6.48 4.21 -9.53; Ir 2.40 4.04 11.38; Ir -3.04 4.04 11.38; Ir 3.76 -3.09 11.56; Ir -5.76 -4.95 10.19; Ir -4.40 -3.09 11.56; Ir -5.76 -5.20 -10.56; Ir 5.12 4.04 11.38"}, "run_times": ["relaxations with the learned potential PET-MAD, which propose the guest's sites, 3 runs (108 to 200 atoms): 163 to 649 s each on 16 vCPUs (AMD EPYC).", "r²SCAN relaxation, 3 runs (108 to 109 atoms): 135 to 346 s each on 8 vCPUs (AMD EPYC).", "r²SCAN single point, with a search for lower electronic states, in the DFT code (108 atoms): 302 s on 16 vCPUs (AMD EPYC).", "r²SCAN single point, with a search for lower electronic states, in the DFT code (108 atoms): 48 s on one H100.", "PBEsol stresses of the perfect crystal, for its lattice, in the DFT code (1 atoms): 5 s on 16 vCPUs (AMD EPYC).", "PBEsol single point, with a search for lower electronic states, in the DFT code, 7 runs (108 to 201 atoms): 19 to 51 s each on one H200.", "RPBE stresses of the perfect crystal, for its lattice, in the DFT code (1 atoms): 5 s on 16 vCPUs (AMD EPYC).", "RPBE single point, with a search for lower electronic states, in the DFT code (108 atoms): 19 s on one H100.", "RPBE single point, with a search for lower electronic states, in the DFT code, 6 runs (108 to 201 atoms): 21 to 52 s each on one H200.", "r²SCAN relaxation, 10 runs (200 to 201 atoms): 14 to 30 s each on one H200.", "r²SCAN relaxation, 9 runs (200 to 201 atoms): 538 to 1,015 s each on 16 vCPUs (AMD EPYC, Intel Xeon).", "r²SCAN single point, with a search for lower electronic states, in the DFT code, 11 runs (200 to 201 atoms): 69 to 133 s each on one H200."]}